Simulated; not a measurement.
{"reaction": "YCl3 + SiH4 → Y(SiH3)Cl2 + HCl", "what": "Silylation in the gas: the SiH3 of SiH4 takes the place of Cl on Y, and that leaves with its H.", "about": "One reaction of two uncharged molecules in the gas. The first is a precursor for atomic layer or chemical vapour deposition, a fragment of one or the product of its earlier exchanges, and the other a co-reactant, etchant, by-product or radical that it may meet. Such reactions run where doses overlap, and are only analogues of those on a surface. The reaction was listed by rule, so the same pair may react faster in another way, and its molecules may never have been made. Each is taken as a monomer, though some, such as BH3 and many of Al's, dimerise. Formulas show which atoms are joined, and no multiple bonds.", "method": {"program": "PySCF 2.15.1, in Gaussian basis sets with density fitting. Elements beyond Kr have scalar-relativistic core potentials, and lighter ones no relativity.", "search": "The learned potential OrbMol-v2 searched each molecule's shapes, conformers and spins. It sought the path from random guesses with the bonds half made, and by drawing the free molecules together, and followed each saddle down on both sides. Isomers of one complex are taken to interconvert freely.", "structures": "The lowest few forms of each molecule and the lowest path's saddles were relaxed in ωB97X-D3(BJ), in def2-TZVP with def2-SVP on C and H. So were that path's intermediates, and the reactants' complex and the deepest one where the potential binds them by over 34 kJ/mol, in one whole spin. That functional also gave the harmonic vibrations (by finite differences), the dipoles, the Mayer bond orders and the Hirshfeld charges, whose free atoms are spherical, spin-restricted Hartree–Fock ones.", "energies": "Single points on those structures in def2-TZVPD, with no counterpoise correction. ωB97M-V is the main method, and each molecule has the spin that is lowest in it. Open shells are unrestricted, and so is a singlet saddle, pair's complex or molecule with a partly filled d shell, where ωB97X-D3(BJ) finds that lower. Those states were tested for stability only in that functional, from which the others start. The d⁰ molecules of Cr, Ru and Os were tested too, unless a doubt says otherwise, but are taken as open shells only where all four functionals prefer that by 8 kJ/mol or more, since exact exchange favours it. Other singlet molecules are restricted and untested. r²SCAN has no exact exchange, and usually puts barriers too low. Spin–orbit coupling is left out, but for the levels of free O, OH and halogen atoms, which are from separate first-order PBE0 runs in our DFT code.", "CCSD(T)": "On restricted Hartree–Fock orbitals with a frozen core, in def2-TZVPP, plus MP2's change on going to def2-QZVPP. It isn't extrapolated to a complete basis. Transition metals' outer s and p shells, and the d shells of Ga to Br and In to I, are correlated in these valence bases with no counterpoise correction, which overbinds their saddles and complexes (by up to 26 kJ/mol, or 39%, in a few tests in MP2).", "thermal_terms": "Ideal gases at 1 bar, of rigid rotors with unscaled harmonic vibrations, each in one conformer. The entropy of modes under about 100 cm⁻¹ is damped by Grimme's formula. All the methods share these terms.", "rates": "Transition-state theory from the free reactants over each saddle, with Eckart's tunnelling. That is in series with their meeting, as hard spheres 5 Å across, and with the products' parting, by detailed balance with such a meeting (or for a single product, with its falling apart at kT/h). They're forward rates, in the limit of high pressure, with any complex in a steady state. An error of 10 kJ/mol changes one eightfold at 300 °C. The shared entropies' error can be tenfold too, and isn't in the spread."}, "known_errors": ["Against measurements on small molecules, ωB97M-V missed three of our five marks. Its reaction enthalpies are off by 7 kJ/mol on average (8%) in 27 cases with no transition metal, which passed, and by 20 (24%) in 14 with one, which missed. Its 16 rates of abstraction are off threefold on average, which passed. Its 12 other rates are off twentyfold, and their changes between like cases by 106%, which missed. The worst are its only two of transition metals: Ti(NMe2)4 with NH3 is ten million times too slow, for no known reason, and Fe(CO)4 with H2, which changes spin, 20,000 times too fast. Its 20 activation energies are off by 7 kJ/mol (42%), which missed. In that order CCSD(T), which lacks that Ti case, is off by 6%, 16%, elevenfold, eightfold and 21%. Four more cases have no calculated rate. Nearly all the rates are of silanes and germanes, and none is of Mo, W, Ru, Rh or Ir, nor of an exchange between centres, a silylation, an addition to an oxo or a transfer of O.", "In 47 random cases with a rate, most of them small, a separate search from other random starts gave one over ten times higher in 1 (2%), by 300,000 times, and over ten times lower in 2.", "DFT refines only the potential's lowest saddle for a stage, unless that fails. "], "molecules": {"YCl3": {"spin": "singlet", "reacting_bonds": ["Y–Cl 2.43 Å, order 1.02"], "charges_e": ["Y +0.87"], "dipole_D": 0.06, "symmetry_number": 6}, "SiH4": {"spin": "singlet", "reacting_bonds": ["H–Si 1.48 Å, order 0.96"], "dipole_D": 0.0, "symmetry_number": 12}, "Y(SiH3)Cl2": {"spin": "singlet", "reacting_bonds": ["Y–Si 2.86 Å, order 0.88"], "charges_e": ["Y +0.83"], "dipole_D": 0.87, "symmetry_number": 2}, "HCl": {"spin": "singlet", "reacting_bonds": ["H–Cl 1.28 Å, order 0.99"], "dipole_D": 1.26, "symmetry_number": 1}}, "of_which_zero_point_kJ_mol": -6.3, "reaction_entropy_at_298_K_J_mol_K": 30.6, "paths": [{"whole_spin": "singlet", "tries": 192, "path": "The lowest found. A lower one may exist.", "stages": [{"saddle_between": "the reactants' complex and the products' complex, by descents in DFT", "imaginary_mode_cm-1": "407i", "enthalpy_over_the_free_reactants_at_298_K_kJ_mol": {"ωB97M-V": 165.2, "PW6B95-D3(BJ)": 157.4, "PBE0-D3(BJ)": 141.8, "r²SCAN-D4": 149.0, "CCSD(T)": 162.3, "range": "23.4 kJ/mol, 15% of their mean size", "signs": "agree"}, "of_which_zero_point_kJ_mol": -3.4, "entropy_at_298_K_J_mol_K": -120.3, "parting": ["Y–Cl 2.70 Å, order 0.46", "H–Si 2.22 Å, order 0.16"], "forming": ["Y–Si 2.91 Å, order 0.72", "H–Cl 1.36 Å, order 0.72"], "charge_on_the_first_reactants_atoms_e": 0.08, "structure_Å": "Y 0.00 0.00 0.00; Cl -0.83 1.90 1.73; Cl -0.18 -2.24 0.94; Cl -0.72 0.47 -2.28; Si 2.48 1.34 0.71; H 3.47 0.44 1.38; H 3.16 1.98 -0.45; H 2.32 2.48 1.69; H 0.52 1.94 1.55"}], "lowest_complexes_found": [{"what": "the reactants' complex", "enthalpy_over_the_free_reactants_at_298_K_kJ_mol": {"ωB97M-V": -35.4, "PW6B95-D3(BJ)": -38.4, "PBE0-D3(BJ)": -38.0, "r²SCAN-D4": -36.7, "range": "3.0 kJ/mol, 8% of their mean size", "signs": "agree"}, "entropy_at_298_K_J_mol_K": -119.5, "parting": ["Y–Cl 2.44 Å, order 1.01", "H–Si 1.50 Å, order 0.84"], "forming": ["Y–Si 3.08 Å, order 0.22", "H–Cl 3.14 Å, order 0.00"], "charge_on_the_first_reactants_atoms_e": -0.22}]}], "rates": {"°C": [100, 200, 300, 400], "log10_rate_constant_cm3_per_molecule_and_s": {"ωB97M-V": [-40.0, -33.2, -28.7, -25.7], "PW6B95-D3(BJ)": [-39.6, -32.9, -28.5, -25.4], "PBE0-D3(BJ)": [-38.5, -32.0, -27.7, -24.7], "r²SCAN-D4": [-40.3, -33.4, -28.9, -25.7], "CCSD(T)": [-39.8, -33.0, -28.6, -25.5], "range": [1.8, 1.4, 1.2, 1.0]}, "ωB97M-V_log10_chance_per_collision": [-30.7, -23.9, -19.5, -16.5], "ωB97M-V_limited_at_300_°C_by": "the products' parting, so this is only a ceiling, and the need to line up can make the real rate far lower", "ωB97M-V_tunnelling_factor_at_the_highest_saddle": [1.0, 1.0, 1.0, 1.0]}, "run_times": ["search over shapes, conformers and spins, with the learned potential OrbMol-v2, 4 runs (2 to 7 atoms): 10 to 18 s each on 4 vCPUs (AMD EPYC, Intel Xeon).", "ωB97X-D3(BJ) relaxations and vibrations, and single points in four functionals, in PySCF, 3 runs (4 to 7 atoms): 78 to 123 s each on 8 vCPUs (AMD EPYC, Intel Xeon).", "ωB97X-D3(BJ) relaxations and vibrations, and single points in four functionals, in PySCF, 2 runs (2 to 5 atoms): 8 to 24 s each on 4 vCPUs (AMD EPYC).", "search for a reaction's path, with the learned potential OrbMol-v2, 2 runs (9 atoms): 108 to 265 s each on 16 vCPUs (Intel Xeon).", "ωB97X-D3(BJ) saddle search and vibrations, and single points in four functionals, in PySCF (9 atoms): 1,134 s on 8 vCPUs (Intel Xeon).", "ωB97X-D3(BJ) relaxation of a complex, its vibrations, and single points in four functionals, in PySCF (9 atoms): 451 s on 8 vCPUs (AMD EPYC).", "CCSD(T) in a triple-zeta basis, and MP2 in that and a quadruple-zeta one, in PySCF, 3 runs (4 to 9 atoms): 117 to 706 s each on 8 vCPUs (AMD EPYC).", "CCSD(T) in a triple-zeta basis, and MP2 in that and a quadruple-zeta one, in PySCF, 2 runs (2 to 5 atoms): 4 to 38 s each on 4 vCPUs (AMD EPYC)."]}